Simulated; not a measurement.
{"material": "amorphous Si₉₃Al₇ oxynitride with 6% N", "family": "silicate, aluminate and oxynitride glasses", "design": {"Al": 7, "Mg": 0, "Sr": 0, "La": 0, "Y": 0, "Sc": 0, "Ta": 0, "Ti": 0, "nitrogen": 6}, "nominal_atomic_percent": {"Si": 31.98, "Al": 2.41, "O": 61.67, "N": 3.94}, "method": "One small cell of this glass, which a learned potential quenched from the melt. r²SCAN in the DFT code relaxed the atoms without spin, in a cell whose volume the potential had set, and HSE06 was run on the result. A gap lies between a cell's highest filled and lowest empty levels at Γ, so tail and defect states count. The formation energy is from the elements' crystals and O₂ and N₂ molecules, with no correction. The quench is many orders of magnitude faster than any real melt's, and the glass has no hydrogen or pores, so a deposited film may be denser or lighter. This composition may crystallise, unmix or lose nitrogen when it is really melted.", "check_against_measurements": "None of these values has been checked against measurements.", "atoms_in_the_cell": {"Al": 2, "N": 4, "O": 49, "Si": 26}, "shows_crystalline_order": false, "formation_energy_ev_per_atom": -2.715, "r2scan_gap_ev": 2.561, "hse06_gap_ev": 3.435, "relaxation": {"converged": true, "steps": 5, "energy_change_ev": -0.111, "largest_force_left_ev_per_angstrom": 0.064}, "structure_from_the_learned_potential": {"cubic_cell_side_angstrom": 10.567, "positions_angstrom": {"Al": [[10.178, 8.814, 5.21], [4.278, 1.739, 4.267]], "N": [[3.3, 7.786, 7.576], [9.03, 9.758, 1.404], [7.016, 7.85, 0.6], [0.668, 8.804, 6.714]], "O": [[2.727, 9.151, 9.807], [2.612, 1.01, 10.407], [0.59, 10.382, 9.11], [5.775, 4.215, 9.147], [6.156, 2.527, 3.831], [2.702, 3.512, 0.498], [9.678, 0.38, 6.908], [5.741, 7.988, 6.296], [5.059, 9.648, 8.607], [4.93, 5.667, 7.108], [7.383, 2.682, 0.061], [8.015, 4.151, 4.551], [9.159, 6.343, 10.11], [5.451, 1.663, 9.208], [6.992, 10.524, 10.23], [9.528, 3.834, 0.655], [5.653, 5.116, 4.088], [1.275, 3.455, 6.511], [3.866, 6.713, 4.834], [4.687, 0.052, 4.158], [1.679, 0.854, 6.953], [6.802, 0.24, 2.721], [0.254, 7.575, 1.208], [1.376, 6.037, 7.016], [8.293, 9.125, 5.746], [6.91, 6.527, 8.688], [10.517, 8.904, 3.545], [1.144, 9.942, 1.237], [9.815, 5.131, 6.007], [4.562, 7.538, 10.204], [2.926, 2.733, 8.388], [8.475, 2.199, 2.555], [7.054, 0.329, 7.494], [0.707, 2.654, 9.788], [0.889, 5.332, 10.5], [7.344, 4.641, 7.002], [3.578, 2.246, 5.773], [10.181, 4.441, 8.426], [8.457, 8.668, 9.339], [7.29, 4.374, 2.085], [0.838, 7.509, 9.082], [7.969, 1.035, 5.026], [5.088, 3.21, 0.96], [4.937, 6.798, 2.208], [3.492, 4.817, 2.687], [3.493, 2.274, 2.84], [6.434, 8.562, 3.903], [7.855, 6.686, 5.287], [4.968, 9.242, 1.78]], "Si": [[7.965, 9.354, 0.254], [6.156, 0.236, 8.891], [1.695, 10.249, 10.326], [5.62, 9.789, 3.158], [10.437, 9.064, 1.867], [5.868, 2.934, 10.128], [8.206, 3.247, 1.31], [7.006, 8.05, 5.3], [8.242, 5.163, 5.769], [0.417, 4.725, 7.03], [8.184, 0.167, 6.38], [4.38, 7.033, 6.406], [2.308, 2.487, 9.881], [2.404, 2.321, 6.877], [0.163, 6.787, 10.372], [7.831, 7.217, 9.799], [7.444, 1.433, 3.543], [1.541, 7.552, 7.595], [3.964, 8.519, 9.028], [10.545, 4.078, 9.99], [3.682, 3.449, 1.778], [6.21, 5.24, 8.005], [0.553, 10.373, 7.485], [4.397, 5.935, 3.453], [5.375, 7.832, 1.033], [6.755, 4.097, 3.575]]}}, "structure_relaxed_by_dft": {"cubic_cell_side_angstrom": 10.567, "positions_angstrom": {"Al": [[10.194, 8.825, 5.232], [4.209, 1.702, 4.26]], "N": [[3.302, 7.765, 7.589], [9.047, 9.792, 1.399], [7.02, 7.891, 0.562], [0.667, 8.79, 6.739]], "O": [[2.713, 9.141, 9.81], [2.594, 1.006, 10.386], [0.566, 10.359, 9.131], [5.819, 4.23, 9.145], [6.182, 2.522, 3.824], [2.699, 3.509, 0.479], [9.678, 0.356, 6.889], [5.744, 7.981, 6.3], [5.045, 9.647, 8.631], [4.947, 5.663, 7.103], [7.399, 2.66, 0.049], [8.042, 4.169, 4.535], [9.158, 6.342, 10.101], [5.452, 1.681, 9.187], [6.992, 10.544, 10.225], [9.528, 3.829, 0.659], [5.664, 5.096, 4.08], [1.243, 3.447, 6.532], [3.885, 6.699, 4.832], [4.658, 0.026, 4.171], [1.651, 0.851, 6.975], [6.773, 0.246, 2.717], [0.226, 7.593, 1.217], [1.376, 6.033, 7.017], [8.291, 9.116, 5.761], [6.928, 6.564, 8.658], [10.503, 8.911, 3.574], [1.15, 9.945, 1.265], [9.83, 5.161, 5.995], [4.563, 7.531, 10.213], [2.918, 2.726, 8.387], [8.486, 2.177, 2.553], [7.035, 0.32, 7.486], [0.692, 2.672, 9.77], [0.875, 5.336, 10.515], [7.365, 4.66, 6.991], [3.527, 2.234, 5.76], [10.167, 4.468, 8.434], [8.509, 8.692, 9.356], [7.292, 4.354, 2.067], [0.836, 7.493, 9.099], [7.964, 1.01, 5.019], [5.091, 3.231, 0.935], [4.972, 6.784, 2.213], [3.498, 4.814, 2.676], [3.515, 2.265, 2.805], [6.434, 8.57, 3.906], [7.876, 6.702, 5.28], [4.972, 9.232, 1.781]], "Si": [[7.985, 9.394, 0.256], [6.138, 0.237, 8.898], [1.683, 10.242, 10.346], [5.605, 9.787, 3.157], [10.428, 9.085, 1.881], [5.888, 2.941, 10.12], [8.215, 3.226, 1.311], [7.003, 8.054, 5.303], [8.259, 5.179, 5.758], [0.407, 4.728, 7.048], [8.171, 0.153, 6.381], [4.385, 7.025, 6.405], [2.286, 2.484, 9.871], [2.38, 2.318, 6.887], [0.151, 6.785, 10.401], [7.857, 7.253, 9.777], [7.448, 1.417, 3.53], [1.536, 7.53, 7.627], [3.959, 8.51, 9.05], [10.54, 4.096, 9.993], [3.681, 3.453, 1.754], [6.238, 5.262, 7.999], [0.542, 10.365, 7.514], [4.413, 5.916, 3.442], [5.399, 7.826, 1.031], [6.771, 4.081, 3.568]]}}, "run_times": ["a learned potential's quench at 7 K/ps in LAMMPS, 4 melts to a run, 4 runs (399 to 401 atoms): 2,373 to 4,069 s each on 4 vCPUs (AMD EPYC).", "a learned potential's quench of 6 small cells in LAMMPS (79 atoms): 248 s on 4 vCPUs (AMD EPYC).", "r²SCAN relaxation, 6 runs (79 to 81 atoms): 26 to 61 s each on 16 vCPUs (Intel Xeon).", "r²SCAN single point, 6 runs (79 to 81 atoms): 6 to 21 s each on 16 vCPUs (Intel Xeon).", "HSE06 single point, 6 runs (79 to 81 atoms): 19 to 31 s each on 16 vCPUs (AMD EPYC, Intel Xeon)."]}